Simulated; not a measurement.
{"formula": "Fr2PtF6", "space_group": "P-3m1", "property": "Bader charges", "method": {"name": "r²SCAN, with Bader's analysis of the density", "program": "our DFT code", "known_error": "In our tests on over 100 crystals, our DFT code's and VASP's mean charges of an element differed by 0.01 e in the median, and by about 0.3 e at most, in perchlorates, where our DFT code's match a calculation with all the electrons."}, "notes": ["A Bader charge is not an oxidation state: in a salt it's usually smaller, and in an alloy it also counts how the atoms share the space.", "Our own script averages the atoms' charges, and gives any maximum of the density on a bond between two like atoms of a non-metal or metalloid to those atoms.", "The values leave out spin–orbit coupling.", "The remaining notes are on the crystal's structure and ground state.", "Nearly all the compounds of Fr from which the hull is built are copies of like elements' compounds, so a missing competing phase is likelier than usual.", "In our tests on compounds of Rh, Ir, Pd, Pt or Au with oxygen or a halogen, the gap in r²SCAN was typically 30 to 50% narrower than HSE06's, which may itself be too wide.", "With spin–orbit coupling a gap in r²SCAN is usually too narrow, so it needn't be nearer the real one than the gap without."], "values": {"mean_charges_e": {"Fr": 0.96, "Pt": 2.0, "F": -0.65}, "mean_basin_volumes_Å3": {"Fr": 37.2, "Pt": 12.2, "F": 15.3}}, "structure": {"cell": {"a": 6.362, "c": 5.102}, "sites": [["Fr", "2d", "1/3", "2/3", 0.2952], ["Pt", "1a", 0, 0, 0], ["F", "6i", 0.1479, 0.8521, 0.7895]], "relaxed_in": "r²SCAN", "starting_structure": "a guess, made by putting other elements into another crystal's structure, with its cell estimated from like compounds, by learned potentials and a fit to DFT's volumes"}, "ground_state": {"method": "r²SCAN", "program": "our DFT code", "energy_above_hull_meV_per_atom": 0, "magnetic_order": "none"}, "run_times": {"this_property": ["Our DFT code, r²SCAN single point with Bader charges (9 atoms, 243 k-points): 19 s on 4 vCPUs (Intel Xeon)."]}}